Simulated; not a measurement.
{"formula": "La6TiGe2S14", "space_group": "P3", "property": "band gap", "method": {"name": "HSE06, without phonons or spin–orbit coupling", "program": "dft", "known_error": "In our tests on 44 magnetic insulators of 3d metals, HSE06 missed the measured gap, mostly an edge of absorption, by 0.7 eV on average, and was usually too wide."}, "notes": ["Whether the gap is direct is judged in the zone of the magnetic cell, which is twice as large as the crystal's primitive cell and folds its bands.", "HSE06 can hold up moments and open a false gap in a compound that is really a metal, as many with one d electron or a mixed valence are.", "The remaining notes are on the crystal's structure and ground state.", "r²SCAN can choose the wrong magnetic order, or give one to a crystal that really has none."], "values": {"band_gap_eV": 1.42, "gap_type": "indirect, but nearly direct", "least_direct_gap_eV": 1.43}, "structure": {"cell": {"a": 10.375, "c": 5.858}, "sites": [["La", "3d", 0.1257, 0.3569, 0], ["La", "3d", 0.3558, 0.2299, 0.5042], ["Ti", "1a", 0, 0, 0.2345], ["Ge", "1b", "1/3", "2/3", 0.5814], ["Ge", "1c", "2/3", "1/3", 0.0895], ["S", "1b", "1/3", "2/3", 0.2095], ["S", "1c", "2/3", "1/3", 0.7173], ["S", "3d", 0.0865, 0.2417, 0.4707], ["S", "3d", 0.1083, 0.5877, 0.7297], ["S", "3d", 0.2417, 0.158, 0.001], ["S", "3d", 0.522, 0.1081, 0.2365]], "relaxed_in": "r²SCAN", "starting_structure": "a guess, made by putting other elements into another crystal's structure, and relaxing or resizing it with learned potentials"}, "ground_state": {"method": "r²SCAN", "program": "dft", "energy_above_hull_meV_per_atom": 0, "band_gap_eV": 0.77, "magnetic_order": "antiferromagnetic"}, "run_times": {"this_property": ["HSE06 single point with band energies (46 atoms, 9 k-points, bands at 4 k-points, spin-polarised): 3.9 min on 32 vCPUs (AMD EPYC)."]}}